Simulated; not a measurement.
{"property": "nucleation of a metal on a surface: a small cluster", "metal": "Re", "atoms": 3, "substrate": "W(110), with half a layer of O in threefold hollows (2×1)", "series": ["Re clusters on W(110), with half a layer of O in threefold hollows (2×1), by the number of atoms", "Clusters of 3 atoms on W(110), with half a layer of O in threefold hollows (2×1), by the metal", "Clusters of 3 Re atoms, by the substrate"], "slab": "The slab was cut from the bulk crystal, with 4 atomic layers. The lowest 2 are held at the bulk's places. Its cell has 72 atoms.", "method": "Plane-wave PAW DFT, with a dipole correction, a 3×3 k-mesh and 0.15 eV of Gaussian smearing, from which the energies are extrapolated to none. r²SCAN+rVV10 (cutoff 570 eV) chose the structures. RPBE (510 eV) and PBEsol (510 eV) relaxed those again wherever they give a value, with no wider search. All are on r²SCAN+rVV10's lattice. In the DFT code each final energy had a search for lower electronic states with collinear spins, which doesn't try every magnetic order. There is no spin–orbit, zero-point or thermal term, and no vibrations were calculated. The free atom is in each method's lowest state, which needn't be the real atom's.", "search": "The learned potentials PET-MAD-S v1.6.0 and PET-OMat-S v1.0.0 (with D3) and a third one relaxed 594 random, grown and altered starts, some of them as deep as the lone adatom, and any that split or came within 4.3 Å of its periodic image was dropped. r²SCAN+rVV10 at 450 eV on a 2×2 k-mesh shifted off Γ began to relax 13 of their low structures, and went on with 3, of which 2 had the full settings. A potential also chose some of the relaxations' steps, but every structure here ends on DFT's own forces (at most 0.06 eV/Å, or 0.08 in the other relaxed methods). The lone adatom was relaxed from a structure that another search had found.", "definitions": "On the learned potentials most of this metal's clusters break bonds of this surface, so flat and heaped ones aren't compared. The energies are of the lowest structure that was met by relaxing clusters onto the surface, and include any reaction, so the binding against free atoms is only a lower bound. A positive binding is a gain.", "known_errors": "This method missed our own marks against measurements. In r²SCAN+rVV10, dimers' binding on metals had a median error of 47% (0.09 eV; always guessing the measured median gives 34%), too strong in 6 of 14, with the right sign in 10 of 11 changes over 0.1 eV. Lone atoms' binding, nearly all on metals, had a median error of 26% (0.53 eV; always guessing the measured median gives 15%), too strong in 21 of 26, with the right sign in 48 of 62 changes over 0.1 eV. Whether the flat cluster of six is the lower gave the observed wetting in 50 of 59 pairs, and wrongly said 'wets' in 9 and 'does not wet' in 0, while guessing that metals alone are wetted gets 50. No nitride, silica or passivated face was among these. A search of twice the effort from another seed, on 5 random pairs of this sort, ended over 0.1 eV lower for 3 of 10 structures and as much higher for 1 (by at most 0.6 eV, or 4% of that one's binding against free atoms).", "doubts": ["Some of these results are doubtful; see the notes after them."], "energies_eV": {"binding per atom, against lone adatoms": {"r²SCAN+rVV10": 1.07, "RPBE": 0.73, "PBEsol": 0.98}, "energy per atom over the bulk metal": {"r²SCAN+rVV10": 1.47, "RPBE": 1.25, "PBEsol": 1.49}, "binding per atom, against free atoms": {"r²SCAN+rVV10": 6.49, "RPBE": 5.79, "PBEsol": 7.29}}, "agreement_on_the_sign": {"binding per atom, against lone adatoms": "all 3 methods agree"}, "structures_in_r²SCAN+rVV10": {"surface_cell_ang": [[10.95, 0.0], [-3.65, 10.32]], "lowest": {"shape": "a line", "distances_between_neighbours_ang": [2.54, 2.79], "each_atom's_nearest_in_the_slab_ang": ["O 1.93", "O 1.87", "O 1.88, O 2.01"], "heights_over_the_clean_slab's_highest_atom_but_H_ang": [0.77, 0.74, 0.72], "slab_bonds_parted": {"O–W": 7}, "largest_move_of_a_slab_atom_but_H_ang": 2.9, "bader_charge_e": 0.66, "atoms'_Hirshfeld_moments_muB": [0.0, 0.0, 0.0], "moment_of_the_cell_muB": 0.0, "work_function_eV": 4.98, "binding_within_the_cluster_lifted_off_and_frozen_eV": 4.22, "binding_of_that_frozen_cluster_to_the_slab_eV": 15.25, "distance_to_its_periodic_image_ang": 5.6, "atoms_from_its_middle_ang": ["Re 0.01 -0.08 0.03", "Re 0.89 -2.46 -0.01", "Re -0.91 2.55 -0.02"], "nearest_slab_atoms_ang": ["O 2.55 -3.30 0.26", "O -0.58 1.25 1.30", "O -1.31 4.46 -0.48", "W -1.81 1.33 -1.93", "W -0.90 -1.26 -1.94", "W 1.93 -1.11 -1.84", "W 0.00 -3.79 -1.93", "W 0.92 1.41 -1.86", "W 0.14 4.00 -1.93", "W 2.85 -3.75 -1.65", "W -2.72 3.94 -1.89"]}}, "lone_adatom": {"binding_against_the_free_atom_eV": {"r²SCAN+rVV10": 5.42, "RPBE": 5.06, "PBEsol": 6.31}, "in_r²SCAN+rVV10": {"each_atom's_nearest_in_the_slab_ang": ["O 1.83, O 1.86"], "heights_over_the_clean_slab's_highest_atom_but_H_ang": [0.65], "slab_bonds_parted": {"O–W": 4}, "largest_move_of_a_slab_atom_but_H_ang": 1.81, "bader_charge_e": 0.69, "atoms'_Hirshfeld_moments_muB": [0.0], "moment_of_the_cell_muB": 0.0, "work_function_eV": 5.15}}, "free_atom's_unpaired_electrons": {"r²SCAN+rVV10": 5.0, "RPBE": 5.0, "PBEsol": 5.0}, "bulk_metal_cohesive_energy_eV": {"r²SCAN+rVV10": 7.96, "RPBE": 7.05, "PBEsol": 8.79}, "clean_slab_in_r²SCAN+rVV10": {"work_function_eV": 5.13}, "other_runs": "Those of the lone adatom, the clean slab and the other references are in this pair's record of two atoms, and each smaller cluster's in its own.", "notes_on_the_results": {"doubts": ["On the learned potentials, bonds of the slab parted under 100% of the clusters of four that were let down on it. Such structures are many, so a lower one may well have been missed, for the lone adatom too."]}, "run_times": ["relaxations with a learned potential, and not DFT, 2 runs (75 atoms): 8 to 11 s each on one shared H100.", "search for a cluster's structures on the learned potential PET-MAD-S v1.6.0 (75 atoms): 806 s on 8 vCPUs (AMD EPYC).", "search for a cluster's structures on the learned potential PET-OMat-S v1.0.0 (75 atoms): 807 s on 8 vCPUs (AMD EPYC).", "r²SCAN+rVV10 points of a first look at a cluster, in the DFT code, 3 runs (75 atoms): 15 to 24 s each on one H100.", "r²SCAN+rVV10 points of a first look at a cluster (first steps chosen on PET-OMat-S v1.0.0, corrected to them), in the DFT code, 5 runs (75 atoms): 21 to 29 s each on one H100.", "r²SCAN+rVV10 points of a first look at a cluster (first steps chosen on PET-MAD-S v1.6.0, corrected to them), in the DFT code, 5 runs (75 atoms): 23 to 30 s each on one H100.", "r²SCAN+rVV10 points that relax a cluster (first steps chosen on PET-OMat-S v1.0.0, corrected to them), in the DFT code (75 atoms): 16 s on one H100.", "r²SCAN+rVV10 points that relax a cluster, with the search for lower states (first steps chosen on PET-OMat-S v1.0.0, corrected to them), in the DFT code (75 atoms): 53 s on one H100.", "search for a cluster's structures at the lone adatom's depth, on the learned potential PET-MAD-S v1.6.0, 2 runs (75 atoms): 125 to 203 s each on 16 vCPUs (AMD EPYC, Intel Xeon).", "search for a cluster's structures at the lone adatom's depth, on the learned potential PET-OMat-S v1.0.0, 2 runs (75 atoms): 78 to 136 s each on 16 vCPUs (AMD EPYC, Intel Xeon).", "r²SCAN+rVV10 points that relax a cluster (first steps chosen on PET-MAD-S v1.6.0, corrected to them), in the DFT code, 2 runs (75 atoms): 33 to 55 s each on one H100.", "r²SCAN+rVV10 points that relax a cluster, with the search for lower states (first steps chosen on PET-MAD-S v1.6.0, corrected to them), in the DFT code (75 atoms): 86 s on one H100.", "RPBE points that relax a cluster, with the search for lower states (first steps chosen on PET-MAD-S v1.6.0, corrected to them), in the DFT code (75 atoms): 67 s on one H100.", "PBEsol points that relax a cluster, with the search for lower states (first steps chosen on PET-MAD-S v1.6.0, corrected to them), in the DFT code (75 atoms): 50 s on one H100.", "r²SCAN+rVV10 single points of a cluster lifted off its slab, with the search for lower states, in the DFT code (3 atoms): 19 s on one H100."]}